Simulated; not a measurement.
{"reaction": "MoO2Br2 + Si(OCH3)(OSiH3)3 → MoO2(CH3O)Br + SiBr(OSiH3)3", "site": "Si(OCH3)(OSiH3)3 stands for a methoxy group. The surface is silica.", "what": "Exchange. It breaks Mo–Br and Si–O, and makes Mo–O and Si–Br.", "about": "In area-selective deposition, unwanted growth often starts at a few sites or flaws of the surface that should stay bare. This is one first reaction at such a site, of a precursor, a fragment of one, an inhibitor, a co-reactant or a by-product. The second reactant is a small molecule that stands for one site of a surface, and its other groups only cap the bonds that would go on into the solid. It's free in the gas, so it lacks the solid's stiffness, crowding and neighbouring sites, and a cap that bends round and binds can set a value or a trend. Each molecule is taken as a monomer, though some dimerise, as many of Al's do. The entropies and rates are those of two free molecules, so they don't give a chance of sticking to a surface. The reaction was listed by rule, so the same pair may react faster in another way, and its molecules may never have been made. A complex may be held by a cap, and needn't be the lowest. Formulas show which atoms were joined at the start, and no multiple bonds.", "method": {"program": "PySCF 2.15.1, in Gaussian basis sets with density fitting. Elements beyond Kr have scalar-relativistic core potentials, and lighter ones no relativity.", "search": "The learned potential OrbMol-v2 searched each molecule's shapes, conformers and spins. It sought the path from random guesses with the bonds half made, and by drawing the free molecules together, and followed each saddle down on both sides. Isomers of one complex are taken to interconvert freely.", "structures": "The lowest few forms of each molecule and the lowest path's saddles were relaxed in ωB97X-D3(BJ), in def2-TZVP with def2-SVP on C and H. So were that path's intermediates, and the reactants' complex and the deepest one where the potential binds them by over 34 kJ/mol, in one whole spin. That functional also gave the harmonic vibrations (by finite differences), the dipoles, the Mayer bond orders and the Hirshfeld charges, whose free atoms are spherical, spin-restricted Hartree–Fock ones.", "energies": "Single points on those structures in def2-TZVPD, with no counterpoise correction. ωB97M-V is the main method, and each molecule has the spin that is lowest in it. Open shells are unrestricted, and so is a singlet saddle, pair's complex or molecule with a partly filled d shell, where ωB97X-D3(BJ) finds that lower. Those states were tested for stability only in that functional, from which the others start. The d⁰ molecules of Cr, Ru and Os were tested too, unless a doubt says otherwise, but are taken as open shells only where all four functionals prefer that by 8 kJ/mol or more, since exact exchange favours it. Other singlet molecules are restricted and untested. r²SCAN has no exact exchange, and usually puts barriers too low. Spin–orbit coupling is left out, but for the levels of free O, OH and halogen atoms, which are from separate first-order PBE0 runs in our DFT code.", "CCSD(T)": "On restricted Hartree–Fock orbitals with a frozen core, in def2-TZVPP, plus MP2's change on going to def2-QZVPP. It isn't extrapolated to a complete basis. Transition metals' outer s and p shells, and the d shells of Ga to Br and In to I, are correlated in these valence bases with no counterpoise correction, which overbinds their saddles and complexes (by up to 26 kJ/mol, or 39%, in a few tests in MP2).", "thermal_terms": "Ideal gases at 1 bar, of rigid rotors with unscaled harmonic vibrations, each in one conformer. The entropy of modes under about 100 cm⁻¹ is damped by Grimme's formula. All the methods share these terms.", "rates": "Transition-state theory from the free reactants over each saddle, with Eckart's tunnelling. That is in series with their meeting, as hard spheres 5 Å across, and with the products' parting, by detailed balance with such a meeting (or for a single product, with its falling apart at kT/h). They're forward rates, in the limit of high pressure, with any complex in a steady state. An error of 10 kJ/mol changes one eightfold at 300 °C. The shared entropies' error can be tenfold too, and isn't in the spread."}, "known_errors": ["Against measurements on small molecules, ωB97M-V missed three of our five marks. Its reaction enthalpies are off by 7 kJ/mol on average (8%) in 27 cases with no transition metal, which passed, and by 20 (24%) in 14 with one, which missed. Its 16 rates of abstraction are off threefold on average, which passed. Its 12 other rates are off twentyfold, and their changes between like cases by 106%, which missed. The worst are its only two of transition metals: Ti(NMe2)4 with NH3 is ten million times too slow, for no known reason, and Fe(CO)4 with H2, which changes spin, 20,000 times too fast. Its 20 activation energies are off by 7 kJ/mol (42%), which missed. In that order CCSD(T), which lacks that Ti case, is off by 6%, 16%, elevenfold, eightfold and 21%. Four more cases have no calculated rate. Nearly all the rates are of silanes and germanes, and none is of Mo, W, Ru, Rh or Ir, nor of an exchange between centres, a silylation, an addition to an oxo or a transfer of O.", "In 47 random cases with a rate, most of them small, a separate search from other random starts gave one over ten times higher in 1 (2%), by 300,000 times, and over ten times lower in 2.", "DFT refines only the potential's lowest saddle for a stage, unless that fails. ", "No site's model was checked against a measurement on a surface. So a small difference between two sites may be chance."], "molecules": {"MoO2Br2": {"spin": "singlet", "reacting_bonds": ["Mo–Br 2.38 Å, order 1.03"], "charges_e": ["Mo +0.83"], "dipole_D": 1.25, "symmetry_number": 2}, "Si(OCH3)(OSiH3)3": {"spin": "singlet", "reacting_bonds": ["Si–O 1.62 Å, order 1.24"], "charges_e": ["Si +0.60"], "dipole_D": 1.13, "symmetry_number": 1}, "MoO2(CH3O)Br": {"spin": "singlet", "reacting_bonds": ["Mo–O 1.84 Å, order 0.95"], "charges_e": ["Mo +0.91"], "dipole_D": 3.6, "symmetry_number": 1}, "SiBr(OSiH3)3": {"spin": "singlet", "reacting_bonds": ["Si–Br 2.22 Å, order 1.08"], "charges_e": ["Si +0.55"], "dipole_D": 0.09, "symmetry_number": 3}}, "reaction_enthalpy_at_298_K_kJ_mol": {"ωB97M-V": 32.1, "PW6B95-D3(BJ)": 34.8, "PBE0-D3(BJ)": 30.9, "r²SCAN-D4": 32.0, "CCSD(T)": 40.4, "range": "9.5 kJ/mol, 28% of their mean size", "signs": "agree"}, "of_which_zero_point_kJ_mol": -1.6, "reaction_entropy_at_298_K_J_mol_K": 6.1, "ωB97M-V_reaction_free_energy_at_1_bar_kJ_mol": {"100 °C": 29.9, "200 °C": 29.3, "300 °C": 28.7, "400 °C": 28.0}, "paths": [{"whole_spin": "singlet", "tries": 200, "path": "The lowest found. A lower one may exist.", "stages": [{"saddle_between": "an intermediate with both the old and the new bonds and the products' complex, by descents in DFT", "imaginary_mode_cm-1": "49i", "enthalpy_over_the_free_reactants_at_298_K_kJ_mol": {"ωB97M-V": 62.7, "PW6B95-D3(BJ)": 62.3, "PBE0-D3(BJ)": 65.2, "r²SCAN-D4": 70.6, "range": "8.3 kJ/mol, 13% of their mean size", "signs": "agree"}, "of_which_zero_point_kJ_mol": 5.4, "entropy_at_298_K_J_mol_K": -235.7, "parting": ["Mo–Br 2.78 Å, order 0.45", "Si–O 2.06 Å, order 0.42"], "forming": ["Mo–O 1.97 Å, order 0.61", "Si–Br 2.31 Å, order 0.78"], "charge_on_the_first_reactants_atoms_e": 0.09, "structure_Å": "Mo 0.00 0.00 0.00; Br -1.42 1.63 1.10; Br -1.12 1.11 -2.29; O 0.23 -1.07 1.25; O 1.48 0.67 -0.29; C -0.02 -2.76 -1.11; H -0.55 -3.38 -1.85; H -0.32 -3.04 -0.09; H 1.07 -2.87 -1.23; O -0.40 -1.38 -1.35; Si -0.26 -0.77 -3.31; O -0.23 -0.08 -4.82; Si -0.70 1.22 -5.69; H -0.57 0.87 -7.13; H 0.16 2.39 -5.38; H -2.12 1.56 -5.40; O -1.29 -2.00 -3.60; Si -1.99 -2.41 -5.04; H -2.82 -1.29 -5.56; H -0.97 -2.79 -6.04; H -2.87 -3.57 -4.76; O 1.33 -1.04 -3.10; Si 2.60 -0.41 -3.93; H 2.47 1.07 -4.02; H 2.68 -0.98 -5.30; H 3.82 -0.77 -3.17"}], "lowest_complexes_found": [{"what": "the reactants' complex", "enthalpy_over_the_free_reactants_at_298_K_kJ_mol": {"ωB97M-V": -55.5, "PW6B95-D3(BJ)": -58.6, "PBE0-D3(BJ)": -44.3, "r²SCAN-D4": -35.2, "range": "23.4 kJ/mol, 48% of their mean size", "signs": "agree"}, "entropy_at_298_K_J_mol_K": -225.4, "parting": ["Mo–Br 2.50 Å, order 0.95", "Si–O 1.65 Å, order 0.99"], "forming": ["Mo–O 2.34 Å, order 0.20", "Si–Br 3.50 Å, order 0.00"], "other_bonds_between_the_two": ["Mo–O 2.41 Å, order 0.17"], "charge_on_the_first_reactants_atoms_e": -0.13}]}], "rates": {"°C": [100, 200, 300, 400], "log10_rate_constant_cm3_per_molecule_and_s": {"ωB97M-V": [-27.4, -25.3, -23.9, -22.8], "PW6B95-D3(BJ)": [-27.4, -25.3, -23.8, -22.8], "PBE0-D3(BJ)": [-27.8, -25.6, -24.1, -23.0], "r²SCAN-D4": [-28.5, -26.2, -24.6, -23.4], "range": [1.1, 0.9, 0.8, 0.6]}, "ωB97M-V_log10_chance_per_collision": [-17.7, -15.7, -14.3, -13.3], "ωB97M-V_limited_at_300_°C_by": "a saddle", "ωB97M-V_tunnelling_factor_at_the_highest_saddle": [1.0, 1.0, 1.0, 1.0]}, "doubts": ["Some of these results are doubtful; see the notes after them."], "notes_on_the_results": {"doubts": ["In DFT the singlet path stops at an intermediate, and the rest of the way wasn't followed, so a higher saddle may have been missed."]}, "run_times": ["search over shapes, conformers and spins, with the learned potential OrbMol-v2, 4 runs (5 to 21 atoms): 17 to 102 s each on 4 vCPUs (AMD EPYC, Intel Xeon).", "ωB97X-D3(BJ) relaxations and vibrations, and single points in four functionals, in PySCF, 2 runs (5 to 9 atoms): 280 to 387 s each on 8 vCPUs (AMD EPYC).", "ωB97X-D3(BJ) relaxations and vibrations, and single points in four functionals, in PySCF, 2 runs (17 to 21 atoms): 1,387 to 1,427 s each on 16 vCPUs (AMD EPYC).", "search for a reaction's path, with the learned potential OrbMol-v2, 2 runs (26 atoms): 1,157 to 1,572 s each on 16 vCPUs (AMD EPYC).", "ωB97X-D3(BJ) saddle search and vibrations, and single points in four functionals, in PySCF (26 atoms): 15,153 s on 32 vCPUs (Intel Xeon).", "ωB97X-D3(BJ) relaxation of a complex, its vibrations, and single points in four functionals, in PySCF (26 atoms): 6,572 s on 32 vCPUs (AMD EPYC).", "CCSD(T) in a triple-zeta basis, and MP2 in that and a quadruple-zeta one, in PySCF (5 atoms): 796 s on 8 vCPUs (AMD EPYC).", "CCSD(T) in a triple-zeta basis, and MP2 in that and a quadruple-zeta one, in PySCF, 2 runs (17 to 21 atoms): 4,379 to 5,037 s each on 32 vCPUs (AMD EPYC).", "CCSD(T) in a triple-zeta basis, and MP2 in that and a quadruple-zeta one, in PySCF (9 atoms): 1,071 s on 16 vCPUs (AMD EPYC)."]}